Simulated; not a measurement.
{"formula": "Al3B28", "space_group": "P1", "property": "orbital make-up of the electronic states", "method": {"name": "r²SCAN, with Löwdin's projections of the states", "program": "our DFT code", "known_error": "In our tests on 61 crystals, our DFT code and VASP agreed within 0.05 eV on a centre and 1 point on a share nine times in ten, but another choice of orbitals often changes a share by 10 to 60% of itself, and typically moves a centre by 0.1 eV, or by 0.3 for an early metal's d and 0.7 for a metal's p."}, "notes": ["Our DFT code projects the states on free atoms' orbitals, made orthogonal by Löwdin's method, and our own script averages over energy, so counts and shares are approximate.", "A shell's centre is the mean energy of the middle 80% of its filled states, over all its element's atoms, and its marks are the means around their 10% and 90% points. Its count includes its share of the bonds, so a formally empty shell has one too.", "Energies are from the Fermi level, and states are counted down to −17 eV. A shell may have gaps between its marks, so its centre is a mean and needn't be a level. Weight in a distant band can pull a mark far out, and the centre too.", "Densities of states are of both spins, and are converged to about 5%, except beside narrow peaks and in dips. Those at the Fermi level are averaged over about 0.1 eV, so beside a steep edge they take in its tail."], "caution": "The crystal's structure or ground state is in some doubt; see the notes after the results.", "structure": {"cell": {"a": 7.144, "b": 7.175, "c": 10.948, "alpha": 102.39, "beta": 101.41, "gamma": 111.56}, "sites": [["Al", "1a", 0, 0, 0], ["Al", "1a", 0.0071, 0.2668, 0.2661], ["Al", "1a", 0.0446, 0.5649, 0.5247], ["Al", "1a", 0.3781, 0.325, 0.9504], ["Al", "1a", 0.417, 0.7403, 0.3386], ["Al", "1a", 0.6714, 0.3704, 0.6961], ["B", "1a", -0.0078, 0.4765, 0.6863], ["B", "1a", -0.0103, 0.7412, 0.096], ["B", "1a", -0.0096, 0.9741, 0.1846], ["B", "1a", -0.0004, 0.4998, 0.8486], ["B", "1a", 0.0557, 0.3247, 0.9269], ["B", "1a", 0.0547, 0.5702, 0.1744], ["B", "1a", 0.0592, 0.8248, 0.4281], ["B", "1a", 0.0616, 0.0885, 0.8358], ["B", "1a", 0.0614, 0.0725, 0.6764], ["B", "1a", 0.0614, 0.5906, 0.3375], ["B", "1a", 0.1122, 0.2454, 0.4693], ["B", "1a", 0.1159, 0.7522, 0.9663], ["B", "1a", 0.2176, 0.9757, 0.5956], ["B", "1a", 0.2203, 0.4814, 0.0953], ["B", "1a", 0.2537, -0.0097, 0.9329], ["B", "1a", 0.252, 0.0834, 0.4635], ["B", "1a", 0.2551, 0.2412, 0.6203], ["B", "1a", 0.252, 0.746, 0.1226], ["B", "1a", 0.2575, 0.5909, 0.9667], ["B", "1a", 0.2585, 0.4932, 0.4356], ["B", "1a", 0.2636, 0.1523, 0.218], ["B", "1a", 0.2638, 0.6538, 0.7227], ["B", "1a", 0.3833, 0.8927, 0.6786], ["B", "1a", 0.3885, 0.3955, 0.1797], ["B", "1a", 0.3975, 0.9034, 0.8453], ["B", "1a", 0.4003, 0.3964, 0.3464], ["B", "1a", 0.3984, 0.1505, 0.0989], ["B", "1a", 0.402, 0.6559, 0.5993], ["B", "1a", 0.4213, 0.1634, 0.3721], ["B", "1a", 0.4244, 0.5108, 0.714], ["B", "1a", 0.422, 0.0076, 0.216], ["B", "1a", 0.4272, 0.6642, 0.8719], ["B", "1a", 0.6242, 0.0561, 0.806], ["B", "1a", 0.6274, 0.5558, 0.3089], ["B", "1a", 0.6245, 0.903, 0.6497], ["B", "1a", 0.6266, 0.3989, 0.1521], ["B", "1a", 0.6472, 0.9134, 0.925], ["B", "1a", 0.6472, 0.1607, 0.177], ["B", "1a", 0.6499, 0.4083, 0.4269], ["B", "1a", 0.6539, 0.6726, 0.676], ["B", "1a", 0.6601, 0.1678, 0.345], ["B", "1a", 0.6672, 0.6762, 0.8433], ["B", "1a", 0.7829, 0.4103, 0.3057], ["B", "1a", 0.7868, 0.9178, 0.8015], ["B", "1a", 0.7922, 0.0753, 0.0857], ["B", "1a", 0.7917, 0.4759, 0.0545], ["B", "1a", 0.7957, 0.8213, 0.4027], ["B", "1a", 0.7947, 0.5767, 0.5876], ["B", "1a", 0.7968, 0.98, 0.5596], ["B", "1a", 0.7974, 0.3219, 0.8995], ["B", "1a", 0.8275, 0.0852, 0.4279], ["B", "1a", 0.8342, 0.5901, 0.9268], ["B", "1a", 0.9345, 0.8186, 0.5573], ["B", "1a", 0.9379, 0.3167, 0.0556], ["B", "1a", 0.9858, -0.0107, 0.346], ["B", "1a", 0.9874, 0.2407, 0.5953]], "relaxed_in": "r²SCAN", "starting_structure": "a guess, made by putting other elements into another crystal's structure, and relaxing or resizing it with learned potentials"}, "values": {"filled_shells": {"Al 3p": {"electrons_per_atom": 1.2, "centre_eV": -8.22, "lower_mark_eV": -13.8, "upper_mark_eV": -3.1}, "B 2p": {"electrons_per_atom": 2.4, "centre_eV": -6.08, "lower_mark_eV": -12.2, "upper_mark_eV": -2.4}}, "states_at_the_fermi_level_per_eV_per_atom": 0.036, "mean_states_per_eV_per_atom_in_ranges_from_the_fermi_level": {"−1.5 to 0 eV": 0.032, "−0.3 to 0 eV": 0.051, "0 to 0.3 eV": 0.098, "0 to 1.5 eV": 0.079}, "shares_at_the_fermi_level_percent": {"B 2p": 44, "Al 3p": 14, "the rest": 42}, "states_at_the_fermi_level_per_eV_per_atom_of_its_element": {"Al 3p": 0.052, "B 2p": 0.018}}, "ground_state": {"method": "r²SCAN", "program": "our DFT code", "energy_above_hull_meV_per_atom": 0, "magnetic_order": "none"}, "notes_on_the_results": {"notes": ["Within 1.5 eV of the Fermi level the density of states, per eV and atom and averaged over about 0.1 eV, is highest (0.12) at +0.20 eV. It stays above half of that from +0.08 to +0.38 eV. Unaveraged, it is under 0.002, as in a gap or a very light band, from about −1.24 to −0.59 eV.", "The rest of the states lies in shells that aren't named, such as most elements' outer s, or in no orbital, as between the atoms. At the Fermi level it is so large that the named shells are a poor description.", "The remaining notes are on the crystal's structure and ground state.", "The crystal's relaxation moved far from the starting structure.", "The ground state's bands, in r²SCAN, touch or overlap only slightly, and that functional can close a real gap."]}, "run_times": {"this_property": ["Our DFT code, r²SCAN single point with density of states (62 atoms, 144 k-points, 847-point k-mesh for the density of states): 6.4 min on 16 vCPUs (AMD EPYC)."]}}